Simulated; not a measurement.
{"formula": "Ru2O2F3", "space_group": "C2/c", "property": "Bader charges", "method": {"name": "r²SCAN, with Bader's analysis of the density", "program": "our DFT code", "known_error": "In our tests on over 100 crystals, our DFT code's and VASP's mean charges of an element differed by 0.01 e in the median, and by about 0.3 e at most, in perchlorates, where our DFT code's match a calculation with all the electrons."}, "notes": ["A Bader charge is not an oxidation state: in a salt it's usually smaller, and in an alloy it also counts how the atoms share the space.", "Our own script averages the atoms' charges, and gives any maximum of the density on a bond between two like atoms of a non-metal or metalloid to those atoms.", "The remaining notes are on the crystal's structure and ground state.", "r²SCAN can choose the wrong magnetic order, or give one to a crystal that really has none."], "caution": "The crystal's structure or ground state is in some doubt; see the notes after the results.", "structure": {"cell": {"a": 12.268, "b": 4.897, "c": 5.396, "beta": 106.61}, "sites": [["Ru", "8f", 0.1593, 0.2453, 0.3217], ["O", "8f", 0.1965, 0.085, 0.6643], ["F", "4e", 0, 0.0949, 0.25], ["F", "8f", 0.104, 0.416, 0.9693]], "relaxed_in": "r²SCAN", "starting_structure": "a guess, made by putting other elements into another crystal's structure, and relaxing or resizing it with learned potentials"}, "values": {"mean_charges_e": {"Ru": 1.81, "O": -0.86, "F": -0.63}, "mean_basin_volumes_Å3": {"Ru": 10.8, "O": 10.3, "F": 11.9}}, "ground_state": {"method": "r²SCAN", "program": "our DFT code", "energy_above_hull_meV_per_atom": 0, "magnetic_order": "antiferromagnetic"}, "notes_on_the_results": {"notes": ["The remaining notes are on the crystal's structure and ground state.", "In r²SCAN, a gap as narrow as this crystal's is often half the real one, or less."]}, "run_times": {"this_property": ["Our DFT code, r²SCAN single point with Bader charges (28 atoms, 270 k-points, spin-polarised): 64 s on 16 vCPUs (AMD EPYC)."]}}